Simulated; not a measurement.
{"formula": "CaAlCmO4", "space_group": "I4mm", "property": "magnetic ground state among collinear orders", "method": {"name": "r²SCAN", "program": "dft", "known_error": "On compounds of Ce, Yb and the actinides in our tests, it told rightly whether a magnet has a net moment or is an antiferromagnet in 29 of 41, and gave moments to 30 of 43 that have no magnetic order."}, "notes": ["The moments are spins alone, and a site's is that within a sphere whose radius is about 0.4 of its atom's shortest bond.", "The values with spin–orbit coupling rest on a further run, with no atom moved and the spins started along c. All the others leave it out.", "Nearly all the compounds of Cm from which the hull is built are copies of like elements' compounds, so a missing competing phase is likelier than usual.", "The gap in r²SCAN is typically 20 to 30% too narrow, by our tests.", "With spin–orbit coupling a gap in r²SCAN is usually too narrow, so it needn't be nearer the real one than the gap without."], "caution": "Some of these results are doubtful; see the notes after them.", "structure": {"cell": {"a": 3.673, "c": 12.073}, "sites": [["Ca", "2a", 0, 0, 0], ["Al", "2a", 0, 0, 0.3659], ["Cm", "2a", 0, 0, 0.715], ["O", "2a", 0, 0, 0.1898], ["O", "2a", 0, 0, 0.5235], ["O", "4b", 0, 0.5, 0.3548]], "relaxed_in": "r²SCAN", "starting_structure": "a guess, made by putting other elements into another crystal's structure, with its cell estimated from like compounds, by learned potentials and a fit to DFT's volumes"}, "values": {"magnetic_order": "antiferromagnetic", "kind_of_order_is_decided_in_this_method": true, "net_moment_μB_per_formula_unit": 0.0, "site_moments_μB": {"Cm": [6.36, -6.36]}, "with_spin_orbit": {"sizes_of_spin_moments_μB": {"Cm": 6.18}}, "without_it_on_the_same_k_points": {"sizes_of_spin_moments_μB": {"Cm": 6.36}}, "list_of_orders": [{"order": "the ground state's order (spins opposed in all of the Cm–Cm pairs at 3.67 Å, none at 5.19 Å and half at 6.57 Å)", "energy_meV_per_magnetic_atom": -10.7}, {"order": "spins opposed in half of the Cm–Cm pairs at 3.67 Å, all at 5.19 Å and half at 6.57 Å", "energy_meV_per_magnetic_atom": -5.1}, {"order": "spins opposed in none of the Cm–Cm pairs at 3.67 Å, none at 5.19 Å and all at 6.57 Å", "energy_meV_per_magnetic_atom": -0.7}, {"order": "parallel spins", "energy_meV_per_magnetic_atom": 0}]}, "ground_state": {"method": "r²SCAN", "program": "dft", "energy_above_hull_meV_per_atom": 0}, "notes_on_the_results": {"notes": ["By their coarse meshes of k-points, the list's energies can be several meV off.", "Spins are opposed in all of the Cm–Cm pairs at 3.67 Å and in none at 5.19 Å. The spins form alternating (110) layers, 2.6 Å apart. The pairs that O bridges at over 140° are Cm–O–Cm at 5.19 Å (167°), all parallel.", "This is the lowest state found from four collinear starts. The list's distances and energies, per Cm, are from rougher runs with fewer k-points, on the structure relaxed from parallel spins. With the full k-points, and relaxed only where that promised a gain, this state lies 10.7 meV per Cm below parallel spins. Relaxing this order promised next to no gain, so its structure is the one to which the parallel start relaxed."]}}